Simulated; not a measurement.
{"formula": "FrSH", "space_group": "I4/m", "property": "band gap", "method": {"name": "HSE06, without phonons or spin–orbit coupling, but for the values that name the coupling", "program": "dft", "known_error": "In our tests on crystals other than halides to which it gave 4 to 6 eV, HSE06 missed 14 measured band gaps by 0.4 eV on average, nearly always too narrow, and 28 edges of absorption by as much, either way."}, "notes": ["The change that spin–orbit coupling makes to the gap is from HSE06 made self-consistent with it.", "The remaining notes are on the crystal's structure and ground state.", "Nearly all the compounds of Fr from which the hull is built are copies of like elements' compounds, so a missing competing phase is likelier than usual."], "values": {"band_gap_eV": 4.32, "gap_type": "direct", "valence_top_at": "Γ", "conduction_bottom_at": "Γ", "least_direct_gap_eV": 4.32, "band_gap_with_spin_orbit_eV": 4.22, "least_direct_gap_with_spin_orbit_eV": 4.22}, "structure": {"cell": {"a": 8.334, "c": 9.235}, "sites": [["Fr", "4d", 0, 0.5, 0.25], ["Fr", "4e", 0, 0, 0.2301], ["H", "8h", 0.2612, 0.4163, 0], ["S", "8h", 0.2538, 0.7398, 0]], "relaxed_in": "r²SCAN+rVV10", "starting_structure": "a guess, made by putting other elements into another crystal's structure, with its cell estimated from like compounds, by learned potentials and a fit to DFT's volumes"}, "ground_state": {"method": "r²SCAN+rVV10", "program": "dft", "energy_above_hull_meV_per_atom": 0, "band_gap_eV": 3.82, "band_gap_with_spin_orbit_eV": 3.75, "magnetic_order": "none"}, "run_times": {"this_property": ["HSE06 single point with band energies (12 atoms, 16 k-points, bands at 2 k-points): 16 s on 16 vCPUs (Intel Xeon).", "HSE06 single point (12 atoms, 16 k-points): 18 s on 16 vCPUs (Intel Xeon).", "HSE06+SOC single point (12 atoms, 16 k-points): 4.1 min on 32 vCPUs (Intel Xeon).", "Together these used 2.3 vCPU-hours."]}}